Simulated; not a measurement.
{"formula": "Fr4CmO4", "space_group": "C2/m", "property": "Bader charges", "method": {"name": "r²SCAN+rVV10, with Bader's analysis of the density", "program": "our DFT code", "known_error": "In our tests on over 100 crystals, our DFT code's and VASP's mean charges of an element differed by 0.01 e in the median, and by about 0.3 e at most, in perchlorates, where our DFT code's match a calculation with all the electrons."}, "notes": ["Sites are numbered by element in the order of the structure's list, and are given only where an element's atoms differ by 0.05 e or more.", "A Bader charge is not an oxidation state: in a salt it's usually smaller, and in an alloy it also counts how the atoms share the space.", "Our own script averages the atoms' charges, and gives any maximum of the density on a bond between two like atoms of a non-metal or metalloid to those atoms.", "The values leave out spin–orbit coupling.", "The remaining notes are on the crystal's structure and ground state.", "Nearly all the compounds of Cm and Fr from which the hull is built are copies of like elements' compounds, so a missing competing phase is likelier than usual.", "r²SCAN+rVV10 can choose the wrong magnetic order, or give one to a crystal that really has none."], "caution": "The crystal's structure or ground state is in some doubt; see the notes after the results.", "structure": {"cell": {"a": 14.033, "b": 3.825, "c": 10.273, "beta": 122.53}, "sites": [["Fr", "4i", 0.2069, 0, 0.8081], ["Fr", "4i", 0.4065, 0, 0.6194], ["Cm", "2a", 0, 0, 0], ["O", "4i", 0.1434, 0, 0.2249], ["O", "4i", 0.4273, 0, 0.0682]], "relaxed_in": "r²SCAN+rVV10", "starting_structure": "a guess, made by putting other elements into another crystal's structure, with its cell estimated from like compounds, by learned potentials and a fit to DFT's volumes"}, "values": {"mean_charges_e": {"Fr": 0.77, "Cm": 2.2, "O": -1.32}, "charges_of_unlike_sites_e": {"O1": -1.24, "O2": -1.39}, "mean_basin_volumes_Å3": {"Fr": 37.7, "Cm": 17.0, "O": 16.1}}, "ground_state": {"method": "r²SCAN+rVV10", "program": "our DFT code", "energy_above_hull_meV_per_atom": 0, "magnetic_order": "antiferromagnetic"}, "notes_on_the_results": {"notes": ["The remaining notes are on the crystal's structure and ground state.", "At its size, the gap in r²SCAN+rVV10 is typically 20 to 40% too narrow, by our tests, and can be under half the real one."]}, "run_times": {"this_property": ["Our DFT code, r²SCAN+rVV10 single point with Bader charges (18 atoms, 90 k-points, spin-polarised): 2.4 min on 16 vCPUs (Intel Xeon)."]}}